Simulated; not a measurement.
{"material": "Pnma NiSi(111) on Ibam SiSe₂(100)", "family": "metals on semiconductors and insulators", "design": {"substrate": "SiSe2", "film": "NiSi", "fit": 1}, "method": "One abrupt interface between two stoichiometric slabs in vacuum, at 0 K, with the film strained to the substrate. Indices are on the axes of each space group's standard setting. Each crystal was relaxed beforehand in r²SCAN+rVV10 in VASP. The learned potential PET-MAD ranked its faces and endings, and with D3 chose the arrangement, and but for magnetic metals and some other magnets set the film's thinning and inner displacements and each slab's far face, which DFT holds as they are. r²SCAN+rVV10 in our DFT code (PAW, 480 eV, dipole correction) relaxed up to 6 Å on each side of the interface, and the same atoms of each slab alone, for up to three pairs of endings. The values are those of the pair with the highest work of separation less the cost of its two cuts, which is the potential's less what the bare slabs gain in DFT. Band edges are those of the unstrained bulk crystals in HSE06, plus any spin–orbit shift from r²SCAN in VASP, lined up by the atoms' potentials in each slab's middle, and followed to the interface along any field there.", "check_against_measurements": {"summary": "The barriers were compared with published measurements on 249 pairs, whatever face was measured and with a pair's two barriers related by its measured gap, and were 0.45 eV off for electrons and 0.53 for holes (root mean square), with the largest misses on wide gaps. Their differences between two substrates under one metal beat predicting none, though for electrons only narrowly without the gaps of over 5 eV, but those between two metals on one substrate didn't: they were 0.44 eV off against 0.38, though 70% of those measured at 0.2 eV or more had the right sign. The works were compared with those of 62 pairs, mostly from liquid drops on ceramics or glass and then raised by 28% (the median by which the solid metals' calculated surface energies exceed their liquids' measured surface tensions), and were 0.76 J/m² too high on average, most of all on nitrides, SiC and diamond, and their differences were worse than predicting none (1.04 against 0.54 J/m²). The dipole is unchecked. Where two metals' barriers were calculated to differ by 0.65 eV or more, the measured difference was typically a third of that, so a ranking of metals is the calculation's, and may not hold in real contacts. The 25 electron barriers that were calculated at 0.6 eV or less, with 1.5 eV or more for holes, were 0.5 eV too low on average. About a fifth of the library was added after this comparison: most of its magnets, ordered alloys and semimetals, every crystal of over 24 atoms, and those with Pr, Nd or a noble gas. Eleven electron barriers with those metals, seven of them Cr's, were then 0.77 eV off, or 0.43 without Cr on BN, which was 2.2 eV too low. Three more were stopped unfinished.", "properties": {"electron barrier": {"bar": "missed, with an error in a change of substrate of 0.63 eV, against a bar of 0.40 and 1.31 for predicting no change", "least_change_taken_as_resolved": "0.65 eV"}, "hole barrier": {"bar": "missed, with an error in a change of substrate of 0.80 eV, against a bar of 0.40 and 1.71 for predicting no change", "least_change_taken_as_resolved": "0.8 eV"}}, "failed": {"a barrier's change between two metals on one substrate": "an error of 0.44 eV, against a bar of 0.40 and 0.38 for predicting no change", "work of separation": "an error in a change of 1.04 J/m², against a bar of 0.45 and 0.54 for predicting no change"}}, "known_limit": "Against measurements of liquid metals on crystals with a gap, this method's works of separation did worse than predicting no change. They are those of ideal, clean faces, and can be many times the measured ones, above all on diamond, SiC and nitrides. Our DFT code often warns that a k-mesh, which is shifted off Γ, lacks the crystal's symmetry. For 107 bulk crystals with that warning, the HSE06 gaps were within 0.1 eV of VASP's. Its effect on the slabs is untested.", "warnings": ["Nothing tests how far the two crystals would react in time, or whether this interface could be grown. Other faces, endings or oxygen contents can give very different values."], "substrate": {"formula": "SiSe2", "space_group": "Ibam", "lattice_lengths_A": [6.008, 9.642, 5.851], "face": "(100)", "cells_in_the_ending": 1, "outer_planes_before_relaxing": "Se₂, Si₂ at 1.3 Å, Se₂ at 2.6 Å", "on_the_relaxed_bare_face": "each element's outermost atom lies at a depth of 0.0 Å for Se and 1.3 Å for Si", "hse06_gap_eV": 2.66, "r2scan_rvv10_gap_without_spin_orbit_coupling_eV": 2.04, "spin_orbit_coupling_included": true, "bare_ionisation_energy_eV": 6.21, "bare_electron_affinity_eV": 3.55}, "film": {"formula": "NiSi", "space_group": "Pnma", "lattice_lengths_A": [5.109, 3.329, 5.567], "face": "(111)", "cells_in_the_ending": 1, "outer_planes_before_relaxing": "Ni₂, NiSi at 1.1 Å, NiSi₂ at 1.4 Å, Si at 1.8 Å", "on_the_relaxed_bare_face": "each element's outermost atom lies at a depth of 0.0 Å for Ni and 0.6 Å for Si", "note": "The lattice lengths are the unstrained crystal's, and the bare levels the strained film's.", "bare_work_function_eV": 4.58}, "fit": "3 cells of NiSi(111) on 2 of SiSe₂(100), with [1-10] along [001], in 112.8 Å² and 192 atoms; the film is strained by +3.6% and −4.4% in the plane and +0.5% along its normal", "values": {"electron_barrier_eV": 0.58, "hole_barrier_eV": 2.07, "work_of_separation_J_per_m2": 0.51, "shortest_distance_across_A": 2.29, "interface_dipole_eV": 0.45}, "standard_errors": {"work_of_separation_J_per_m2": 0.06, "electron_barrier_eV": 0.01, "hole_barrier_eV": 0.01, "interface_dipole_eV": 0.12}, "definitions": {"electron_barrier_eV": "The substrate's conduction edge less the Fermi level.", "hole_barrier_eV": "The Fermi level less the substrate's valence edge.", "work_of_separation_J_per_m2": "The energy to part the interface into two relaxed slabs, with the film still strained.", "shortest_distance_across_A": "The shortest distance between an atom of the substrate and one of the film.", "interface_dipole_eV": "How far joining raises the film's levels against the substrate's, from where a common vacuum level puts them.", "standard_errors": "Rough allowances for tied endings, a field in a slab, charge in r²SCAN's bands or a semimetal's gap on the k-mesh. They aren't statistical, and leave out the method's own error."}, "search": ["the learned potential PET-MAD, with D3's dispersion, relaxed 30 placings of 3 pairs of endings, and has a work of separation of 0.59 J/m² for this one", "SiSe₂ ends, before relaxing and in one cell of its face, in Se₂, Si₂ at 1.3 Å, Se₂ at 2.6 Å", "NiSi ends, before relaxing and in one cell of its face, in Ni₂, NiSi at 1.1 Å, NiSi₂ at 1.4 Å, Si at 1.8 Å"], "other_endings": ["in the same DFT with NiSi ending in Ni, NiSi at 0.8 Å, NiSi₂ at 1.2 Å, Si at 1.5 Å (the cut goes through a plane of Ni₂, and leaves it partly filled, with Ni), which ranks 0.01 J/m² behind: electron barrier 0.61 eV, hole barrier 2.05 eV, dipole +0.69 eV and work of separation 0.38 J/m², with a bare work function of 4.85 eV for NiSi and Ni–Se nearest across (its joined cell's furthest atom, of Ni, moved 0.61 Å)", "in the same DFT with NiSi ending in NiSi, NiSi₂ at 0.4 Å, Si at 0.8 Å, Ni₂ at 1.6 Å, which ranks 0.28 J/m² behind: electron barrier 0.53 eV, hole barrier 2.13 eV, dipole +0.80 eV and work of separation 0.23 J/m², with a bare work function of 4.88 eV for NiSi and Ni–Se nearest across (its joined cell's furthest atom, of Se, moved 0.56 Å)", "another pair of endings ties with the first, in this ranking or in the potential's alone, so its values could have come first"], "bonding": "shortest distance across 2.29 Å (Ni–Se, the film's atom first); contacts within 1.17 times their covalent radii and 0.7 Å of both atoms' shortest: Ni–Se 3.5 per nm² at 2.29–2.59 Å", "structure": {"cell_A": [[5.851, 0.0, 0.0], [0.0, 19.283, 0.0], [0.0, 0.0, 44.8]], "symbols": "Se Se Si Si Se Se Se Se Si Si Se Se Se Se Si Si Se Se Se Se Si Si Se Se Se Se Si Si Se Se Se Se Si Si Se Se Se Se Si Si Se Se Se Se Si Si Se Se Se Se Si Si Se Se Se Se Si Si Se Se Se Se Si Si Se Se Se Se Si Si Se Se Si Ni Si Si Ni Si Ni Ni Si Ni Si Si Ni Si Ni Ni Si Ni Si Si Ni Si Ni Ni Si Ni Si Si Ni Si Ni Ni Si Ni Si Si Ni Si Ni Ni Si Ni Si Si Ni Si Ni Ni Si Ni Si Si Ni Si Ni Ni Si Ni Si Si Ni Si Ni Ni Si Ni Si Si Ni Si Ni Ni Si Ni Si Si Ni Si Ni Ni Si Ni Si Si Ni Si Ni Ni Si Ni Si Si Ni Si Ni Ni Si Ni Si Si Ni Si Ni Ni Si Ni Si Si Ni Si Ni Ni Si Ni Si Si Ni Si Ni Ni", "substrate_atoms": 72, "positions_from_the_learned_potential_A": [[0.01, 3.61, 6.99], [2.93, 6.03, 7.0], [4.4, 4.81, 8.26], [1.47, 4.81, 8.26], [0.01, 6.03, 9.52], [2.94, 3.58, 9.51], [2.92, 8.45, 10.05], [5.85, 1.19, 10.06], [1.46, 0.0, 11.34], [4.39, 19.28, 11.34], [2.93, 1.2, 12.62], [0.0, 8.45, 12.62], [0.0, 3.62, 13.06], [2.93, 6.02, 13.06], [4.39, 4.82, 14.34], [1.46, 4.82, 14.34], [0.0, 6.02, 15.62], [2.93, 3.62, 15.62], [2.93, 8.45, 16.06], [0.0, 1.2, 16.06], [1.46, 0.0, 17.34], [4.39, 0.0, 17.34], [2.93, 1.2, 18.62], [0.0, 8.45, 18.62], [0.0, 3.62, 19.06], [2.93, 6.02, 19.06], [4.39, 4.82, 20.33], [1.46, 4.82, 20.33], [5.84, 5.99, 21.63], [2.92, 3.65, 21.63], [2.75, 8.21, 22.01], [0.1, 1.38, 22.06], [1.52, 0.21, 23.4], [4.5, 0.22, 23.36], [3.06, 1.57, 24.6], [5.61, 8.19, 24.52], [0.01, 13.26, 6.99], [2.93, 15.67, 7.0], [4.4, 14.46, 8.26], [1.47, 14.45, 8.26], [0.01, 15.67, 9.52], [2.94, 13.22, 9.51], [2.92, 18.1, 10.05], [5.85, 10.83, 10.06], [1.46, 9.64, 11.34], [4.39, 9.64, 11.34], [2.93, 10.84, 12.62], [0.0, 18.09, 12.62], [0.0, 13.27, 13.06], [2.93, 15.66, 13.06], [4.39, 14.46, 14.34], [1.46, 14.46, 14.34], [0.0, 15.66, 15.62], [2.93, 13.27, 15.62], [2.93, 18.09, 16.06], [0.0, 10.84, 16.06], [1.46, 9.64, 17.34], [4.39, 9.64, 17.34], [2.93, 10.84, 18.62], [0.0, 18.09, 18.62], [0.0, 13.27, 19.06], [2.93, 15.66, 19.06], [4.39, 14.46, 20.34], [1.46, 14.46, 20.34], [0.0, 15.64, 21.64], [2.92, 13.29, 21.64], [3.0, 18.18, 22.27], [5.67, 10.69, 22.03], [1.3, 9.46, 23.24], [4.15, 9.5, 23.24], [2.71, 10.71, 24.52], [0.05, 18.34, 24.74], [3.41, 16.18, 37.81], [5.09, 17.78, 37.59], [1.67, 13.1, 37.6], [1.35, 18.71, 37.63], [3.83, 13.97, 37.37], [5.64, 15.44, 37.22], [1.86, 15.11, 36.44], [2.91, 17.73, 36.16], [5.06, 17.35, 35.39], [0.9, 18.9, 35.23], [3.54, 14.34, 35.09], [1.13, 13.33, 35.06], [5.71, 15.16, 34.84], [1.55, 16.7, 34.7], [3.69, 16.34, 33.9], [4.73, 18.96, 33.68], [1.02, 18.6, 32.92], [0.77, 13.71, 32.73], [5.34, 15.56, 32.58], [2.94, 14.55, 32.54], [1.66, 16.39, 32.39], [3.35, 17.94, 32.2], [5.49, 17.58, 31.46], [4.6, 13.78, 31.21], [0.87, 13.39, 30.43], [2.57, 14.96, 30.25], [1.3, 16.81, 30.08], [4.73, 15.81, 30.08], [3.46, 17.64, 29.88], [3.24, 12.74, 29.78], [1.49, 18.81, 28.84], [0.49, 14.97, 28.76], [2.65, 14.57, 27.95], [4.35, 16.13, 27.82], [3.03, 17.87, 27.36], [0.63, 16.96, 27.64], [3.17, 12.33, 27.59], [4.85, 13.95, 27.17], [1.09, 13.52, 26.78], [2.15, 16.05, 26.39], [1.46, 9.75, 37.81], [3.14, 11.35, 37.59], [5.57, 6.68, 37.6], [5.25, 12.28, 37.63], [1.88, 7.54, 37.37], [3.69, 9.01, 37.22], [5.76, 8.69, 36.44], [0.96, 11.3, 36.16], [3.11, 10.92, 35.39], [4.8, 12.48, 35.23], [1.59, 7.91, 35.09], [5.03, 6.9, 35.06], [3.76, 8.73, 34.84], [5.45, 10.27, 34.7], [1.74, 9.92, 33.9], [2.78, 12.54, 33.68], [4.92, 12.17, 32.92], [4.67, 7.29, 32.73], [3.39, 9.13, 32.58], [0.99, 8.13, 32.54], [5.56, 9.96, 32.39], [1.4, 11.51, 32.2], [3.54, 11.14, 31.46], [2.64, 7.35, 31.21], [4.76, 6.97, 30.42], [0.61, 8.53, 30.26], [5.2, 10.37, 30.07], [2.78, 9.37, 30.07], [1.52, 11.22, 29.88], [1.29, 6.31, 29.77], [5.36, 12.38, 28.91], [4.4, 8.54, 28.73], [0.7, 8.13, 27.98], [2.4, 9.68, 27.82], [1.04, 11.42, 27.44], [4.53, 10.56, 27.59], [1.2, 5.9, 27.58], [2.91, 7.49, 27.16], [5.03, 7.18, 26.63], [0.25, 9.61, 26.36], [5.36, 3.33, 37.81], [1.19, 4.92, 37.59], [3.62, 0.25, 37.6], [3.3, 5.85, 37.63], [5.78, 1.12, 37.37], [1.74, 2.59, 37.22], [3.81, 2.26, 36.44], [4.86, 4.87, 36.16], [1.16, 4.49, 35.39], [2.85, 6.05, 35.23], [5.49, 1.48, 35.09], [3.08, 0.47, 35.06], [1.81, 2.3, 34.84], [3.5, 3.85, 34.7], [5.64, 3.49, 33.9], [0.83, 6.11, 33.68], [2.97, 5.74, 32.92], [2.72, 0.86, 32.73], [1.44, 2.7, 32.58], [4.89, 1.7, 32.54], [3.61, 3.54, 32.39], [5.3, 5.08, 32.2], [1.59, 4.72, 31.46], [0.7, 0.93, 31.2], [2.82, 0.53, 30.42], [4.51, 2.09, 30.25], [3.25, 3.95, 30.07], [0.81, 2.96, 30.07], [5.41, 4.81, 29.86], [5.2, 19.15, 29.73], [3.4, 5.94, 28.89], [2.44, 2.15, 28.77], [4.58, 1.72, 27.99], [0.42, 3.32, 27.8], [4.91, 5.06, 27.28], [2.56, 4.14, 27.57], [5.16, 18.77, 27.5], [0.96, 1.18, 27.28], [3.02, 0.71, 26.73], [4.09, 3.15, 26.37]], "relaxed_positions_A": [[0.01, 3.61, 6.99], [2.93, 6.03, 7.0], [4.4, 4.81, 8.26], [1.47, 4.81, 8.26], [0.01, 6.03, 9.52], [2.94, 3.58, 9.51], [2.92, 8.45, 10.05], [5.85, 1.19, 10.06], [1.46, 0.0, 11.34], [4.39, 19.28, 11.34], [2.93, 1.2, 12.62], [0.0, 8.45, 12.62], [0.0, 3.62, 13.06], [2.93, 6.02, 13.06], [4.39, 4.82, 14.34], [1.46, 4.82, 14.34], [0.0, 6.02, 15.62], [2.93, 3.62, 15.62], [2.93, 8.45, 16.06], [0.0, 1.2, 16.06], [1.46, 0.0, 17.34], [4.39, 0.0, 17.34], [2.93, 1.2, 18.62], [0.0, 8.45, 18.62], [0.0, 3.62, 19.06], [2.93, 6.02, 19.06], [4.39, 4.82, 20.34], [1.46, 4.82, 20.34], [5.85, 6.0, 21.64], [2.93, 3.65, 21.64], [2.79, 8.2, 22.0], [0.12, 1.46, 22.07], [1.56, 0.23, 23.33], [4.55, 0.22, 23.35], [3.09, 1.54, 24.63], [5.66, 8.22, 24.52], [0.01, 13.26, 6.99], [2.93, 15.67, 7.0], [4.4, 14.46, 8.26], [1.47, 14.45, 8.26], [0.01, 15.67, 9.52], [2.94, 13.22, 9.51], [2.92, 18.1, 10.05], [5.85, 10.83, 10.06], [1.46, 9.64, 11.34], [4.39, 9.64, 11.34], [2.93, 10.84, 12.62], [0.0, 18.09, 12.62], [0.0, 13.27, 13.06], [2.93, 15.66, 13.06], [4.39, 14.46, 14.34], [1.46, 14.46, 14.34], [0.0, 15.66, 15.62], [2.93, 13.27, 15.62], [2.93, 18.09, 16.06], [0.0, 10.84, 16.06], [1.46, 9.64, 17.34], [4.39, 9.64, 17.34], [2.93, 10.84, 18.62], [0.0, 18.09, 18.62], [0.0, 13.27, 19.06], [2.93, 15.66, 19.06], [4.39, 14.46, 20.35], [1.46, 14.46, 20.35], [0.0, 15.65, 21.64], [2.93, 13.28, 21.64], [3.06, 18.25, 22.16], [5.73, 10.68, 21.96], [1.35, 9.48, 23.23], [4.22, 9.51, 23.21], [2.79, 10.77, 24.42], [0.14, 18.25, 24.59], [3.4, 16.17, 37.85], [5.07, 17.76, 37.63], [1.65, 13.09, 37.64], [1.33, 18.69, 37.67], [3.82, 13.96, 37.41], [5.62, 15.43, 37.26], [1.85, 15.1, 36.48], [2.89, 17.71, 36.2], [5.04, 17.33, 35.43], [0.88, 18.89, 35.27], [3.52, 14.32, 35.13], [1.12, 13.31, 35.1], [5.7, 15.15, 34.88], [1.54, 16.69, 34.74], [3.67, 16.33, 33.95], [4.71, 18.95, 33.72], [1.01, 18.58, 32.96], [0.75, 13.7, 32.77], [5.32, 15.54, 32.62], [2.92, 14.54, 32.58], [1.64, 16.38, 32.43], [3.33, 17.92, 32.24], [5.48, 17.56, 31.49], [4.58, 13.77, 31.24], [0.86, 13.38, 30.45], [2.54, 14.95, 30.31], [1.28, 16.82, 30.09], [4.72, 15.78, 30.08], [3.45, 17.64, 29.89], [3.25, 12.71, 29.8], [1.5, 18.82, 28.81], [0.49, 14.98, 28.77], [2.67, 14.54, 28.05], [4.34, 16.14, 27.83], [3.02, 17.84, 27.29], [0.6, 16.97, 27.61], [3.16, 12.33, 27.62], [4.83, 13.98, 27.09], [1.1, 13.55, 26.83], [2.15, 15.96, 26.48], [1.45, 9.74, 37.85], [3.12, 11.33, 37.63], [5.55, 6.66, 37.64], [5.23, 12.26, 37.67], [1.87, 7.53, 37.41], [3.67, 9.0, 37.26], [5.75, 8.67, 36.48], [0.94, 11.29, 36.2], [3.09, 10.9, 35.43], [4.78, 12.46, 35.27], [1.57, 7.89, 35.13], [5.02, 6.88, 35.1], [3.75, 8.72, 34.88], [5.44, 10.26, 34.74], [1.72, 9.9, 33.95], [2.76, 12.52, 33.72], [4.91, 12.16, 32.96], [4.65, 7.27, 32.77], [3.37, 9.11, 32.62], [0.97, 8.11, 32.58], [5.54, 9.95, 32.43], [1.38, 11.49, 32.24], [3.53, 11.13, 31.5], [2.62, 7.33, 31.24], [4.75, 6.96, 30.44], [0.59, 8.53, 30.29], [5.17, 10.38, 30.08], [2.77, 9.35, 30.09], [1.51, 11.21, 29.9], [1.28, 6.29, 29.78], [5.37, 12.39, 28.89], [4.39, 8.54, 28.76], [0.7, 8.13, 28.0], [2.39, 9.69, 27.86], [1.05, 11.43, 27.41], [4.51, 10.56, 27.56], [1.19, 5.9, 27.6], [2.9, 7.51, 27.14], [5.03, 7.19, 26.65], [0.24, 9.6, 26.39], [5.35, 3.31, 37.85], [1.17, 4.91, 37.63], [3.6, 0.23, 37.64], [3.28, 5.84, 37.67], [5.77, 1.1, 37.41], [1.72, 2.57, 37.26], [3.8, 2.24, 36.48], [4.84, 4.86, 36.2], [1.14, 4.48, 35.43], [2.83, 6.03, 35.27], [5.47, 1.47, 35.13], [3.07, 0.46, 35.1], [1.8, 2.29, 34.88], [3.49, 3.83, 34.74], [5.62, 3.47, 33.95], [0.81, 6.09, 33.72], [2.96, 5.73, 32.96], [2.7, 0.84, 32.77], [1.42, 2.69, 32.62], [4.87, 1.68, 32.58], [3.59, 3.52, 32.43], [5.28, 5.07, 32.24], [1.58, 4.72, 31.5], [0.68, 0.91, 31.23], [2.82, 0.51, 30.45], [4.48, 2.1, 30.3], [3.22, 3.95, 30.09], [0.79, 2.95, 30.1], [5.39, 4.8, 29.88], [5.21, 19.13, 29.78], [3.4, 5.94, 28.89], [2.42, 2.14, 28.8], [4.55, 1.71, 28.03], [0.41, 3.33, 27.84], [4.92, 5.05, 27.25], [2.54, 4.14, 27.54], [5.11, 18.76, 27.59], [0.9, 1.2, 27.25], [2.98, 0.71, 26.76], [4.1, 3.12, 26.41]], "largest_force_eV_per_A": 0.026}, "run_times": ["structure search with the learned potential PET-MAD and D3 (192 atoms): 338 s on 16 vCPUs (Intel Xeon).", "r²SCAN+rVV10 potentials and edges of a bulk crystal in our DFT code (6 atoms): 6 s on 16 vCPUs (AMD EPYC).", "HSE06 band edges of a bulk crystal in our DFT code (6 atoms): 11 s on 16 vCPUs (AMD EPYC).", "r²SCAN+rVV10 relaxation of a slab in our DFT code, 7 runs (72 to 192 atoms): 94 to 1,606 s each on 16 vCPUs (AMD EPYC).", "r²SCAN+rVV10 single point of a slab in our DFT code, 7 runs (72 to 192 atoms): 111 to 859 s each on 16 vCPUs (AMD EPYC, Intel Xeon)."]}